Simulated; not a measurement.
{"material": "amorphous Si₆₉Y₃₁ oxynitride with 30% N", "family": "silicate, aluminate and oxynitride glasses", "design": {"Al": 0, "Mg": 0, "Sr": 0, "La": 0, "Y": 31, "Sc": 0, "Ta": 0, "Ti": 0, "nitrogen": 30}, "nominal_atomic_percent": {"Si": 26.49, "Y": 11.9, "O": 43.12, "N": 18.48}, "method": "One small cell of this glass, which a learned potential quenched from the melt. r²SCAN in the DFT code relaxed the atoms without spin, in a cell whose volume the potential had set, and HSE06 was run on the result. A gap lies between a cell's highest filled and lowest empty levels at Γ, so tail and defect states count. The formation energy is from the elements' crystals and O₂ and N₂ molecules, with no correction. The quench is many orders of magnitude faster than any real melt's, and the glass has no hydrogen or pores, so a deposited film may be denser or lighter. This composition may crystallise, unmix or lose nitrogen when it is really melted.", "check_against_measurements": "None of these values has been checked against measurements.", "atoms_in_the_cell": {"N": 15, "O": 35, "Si": 22, "Y": 9}, "shows_crystalline_order": false, "formation_energy_ev_per_atom": -2.546, "r2scan_gap_ev": 3.666, "hse06_gap_ev": 4.623, "relaxation": {"converged": true, "steps": 7, "energy_change_ev": -0.125, "largest_force_left_ev_per_angstrom": 0.058}, "structure_from_the_learned_potential": {"cubic_cell_side_angstrom": 10.187, "positions_angstrom": {"N": [[6.271, 0.38, 4.679], [10.096, 6.842, 8.08], [1.492, 0.818, 5.122], [6.328, 5.618, 5.061], [4.047, 1.916, 3.991], [2.716, 3.341, 6.028], [4.58, 4.407, 2.818], [5.625, 8.44, 0.853], [3.731, 3.165, 8.803], [3.658, 5.986, 6.935], [6.499, 2.086, 2.362], [6.648, 6.161, 2.25], [3.07, 8.751, 5.961], [8.988, 0.979, 3.764], [6.743, 2.814, 4.993]], "O": [[2.456, 1.08, 7.526], [1.074, 9.343, 7.624], [8.455, 8.163, 1.704], [2.524, 4.191, 0.913], [3.514, 9.836, 10.11], [4.311, 7.952, 8.493], [1.47, 2.983, 3.407], [1.416, 2.137, 10.074], [0.234, 5.392, 0.166], [0.201, 8.739, 4.694], [3.009, 8.755, 2.251], [2.253, 6.036, 2.539], [7.865, 7.784, 6.418], [8.729, 4.7, 5.809], [4.359, 6.002, 0.693], [4.801, 1.706, 6.694], [7.049, 3.346, 10.024], [8.024, 1.78, 8.094], [5.447, 8.034, 6.167], [8.548, 1.322, 0.659], [9.245, 6.327, 3.428], [7.109, 7.972, 3.999], [1.351, 4.685, 7.821], [9.385, 9.343, 9.115], [9.292, 0.371, 6.386], [1.053, 10.094, 1.292], [8.905, 3.434, 1.916], [1.531, 8.137, 9.968], [3.97, 2.206, 1.208], [9.206, 4.038, 8.557], [1.51, 5.848, 5.332], [6.519, 6.256, 9.595], [6.099, 9.843, 8.868], [6.733, 4.106, 7.446], [4.516, 7.011, 3.686]], "Si": [[2.365, 2.319, 4.612], [4.787, 2.668, 2.557], [2.316, 5.007, 6.509], [6.674, 7.275, 5.467], [7.38, 1.529, 3.906], [4.858, 9.048, 9.6], [2.098, 10.005, 6.478], [5.335, 1.754, 5.16], [5.902, 6.739, 0.8], [7.681, 2.633, 1.2], [9.998, 0.164, 4.919], [3.984, 7.652, 6.888], [3.427, 2.401, 7.341], [3.418, 5.206, 1.804], [2.279, 9.189, 0.833], [7.76, 3.318, 8.519], [0.426, 8.271, 8.747], [2.896, 2.815, 0.061], [0.124, 5.301, 8.766], [7.201, 4.272, 5.768], [7.984, 7.128, 2.808], [5.515, 5.707, 3.508]], "Y": [[0.03, 1.176, 8.463], [4.91, 5.155, 8.645], [9.671, 6.643, 5.838], [2.178, 7.67, 4.046], [7.211, 10.048, 6.907], [0.323, 4.941, 2.182], [5.12, 9.082, 3.127], [7.738, 9.516, 0.3], [0.234, 1.625, 2.054]]}}, "structure_relaxed_by_dft": {"cubic_cell_side_angstrom": 10.187, "positions_angstrom": {"N": [[6.262, 0.378, 4.653], [10.117, 6.861, 8.101], [1.465, 0.822, 5.143], [6.341, 5.599, 5.053], [4.036, 1.934, 3.996], [2.726, 3.325, 6.043], [4.567, 4.395, 2.793], [5.634, 8.449, 0.849], [3.767, 3.136, 8.795], [3.671, 5.968, 6.957], [6.494, 2.088, 2.361], [6.641, 6.158, 2.249], [3.041, 8.709, 5.929], [8.997, 0.968, 3.744], [6.765, 2.796, 5.003]], "O": [[2.531, 1.033, 7.516], [1.077, 9.358, 7.606], [8.412, 8.208, 1.745], [2.556, 4.196, 0.842], [3.52, 9.859, 10.132], [4.274, 7.986, 8.487], [1.457, 2.979, 3.412], [1.438, 2.112, 10.034], [0.263, 5.423, 0.197], [0.2, 8.724, 4.707], [3.032, 8.733, 2.256], [2.236, 6.011, 2.527], [7.859, 7.768, 6.419], [8.748, 4.666, 5.818], [4.361, 6.023, 0.689], [4.843, 1.697, 6.678], [7.031, 3.362, 10.011], [8.061, 1.819, 8.084], [5.451, 8.026, 6.203], [8.539, 1.338, 0.654], [9.222, 6.347, 3.447], [7.073, 7.967, 4.015], [1.359, 4.694, 7.848], [9.428, 9.382, 9.138], [9.23, 0.325, 6.357], [1.1, 10.101, 1.389], [8.88, 3.46, 1.9], [1.55, 8.17, 9.977], [3.941, 2.179, 1.223], [9.188, 4.108, 8.583], [1.517, 5.84, 5.356], [6.526, 6.293, 9.586], [6.083, 9.86, 8.871], [6.731, 4.11, 7.438], [4.501, 6.979, 3.707]], "Si": [[2.343, 2.329, 4.615], [4.77, 2.661, 2.55], [2.321, 4.997, 6.525], [6.664, 7.256, 5.476], [7.398, 1.518, 3.903], [4.847, 9.06, 9.599], [2.107, 9.989, 6.461], [5.341, 1.754, 5.135], [5.906, 6.745, 0.796], [7.67, 2.649, 1.177], [9.982, 0.143, 4.908], [3.972, 7.64, 6.886], [3.463, 2.379, 7.337], [3.406, 5.207, 1.771], [2.291, 9.204, 0.854], [7.771, 3.348, 8.522], [0.45, 8.291, 8.755], [2.909, 2.795, 0.036], [0.148, 5.327, 8.796], [7.218, 4.261, 5.76], [7.958, 7.143, 2.823], [5.506, 5.68, 3.504]], "Y": [[0.036, 1.186, 8.42], [4.937, 5.15, 8.65], [9.675, 6.631, 5.864], [2.14, 7.642, 4.035], [7.17, 10.05, 6.88], [0.28, 4.968, 2.21], [5.098, 9.029, 3.098], [7.744, 9.52, 0.282], [0.214, 1.643, 2.037]]}}, "run_times": ["a learned potential's quench at 7 K/ps in LAMMPS, 4 melts to a run, 4 runs (401 atoms): 4,231 to 4,460 s each on 4 vCPUs (AMD EPYC).", "a learned potential's quench of 6 small cells in LAMMPS (81 atoms): 267 s on 4 vCPUs (AMD EPYC).", "r²SCAN relaxation, 6 runs (78 to 81 atoms): 23 to 100 s each on 16 vCPUs (AMD EPYC, Intel Xeon).", "r²SCAN single point, 6 runs (78 to 81 atoms): 8 to 28 s each on 16 vCPUs (AMD EPYC, Intel Xeon).", "HSE06 single point, 6 runs (78 to 81 atoms): 14 to 50 s each on 16 vCPUs (AMD EPYC, Intel Xeon)."]}